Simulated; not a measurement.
{"property": "how strain changes a point defect's energies", "host": "silicon", "formula": "Si", "defect": "an interstitial Y", "symbol": "Y_i", "method": "Plane-wave PAW DFT, in a supercell of 256 sites with one k-point away from Γ, Gaussian smearing of 0.01 eV and no symmetry, at 0 K and without vibrations, dispersion or spin–orbit coupling. Each charge starts from its own lowest site, structure and spin, which a search of many sites, rebonded shapes and random moves had found in r²SCAN and HSE06, without strain. Other low shapes or spins were tried again here, and any that came lower was taken. HSE06 relaxed the atoms to 0.005 eV/Å without strain, and to 0.01 at each strain of the series. DD-r²SCAN and r²SCAN each moved the atoms again, without strain. Each method has its own lattice and elastic constants, and its cutoff's middle is 390 eV in HSE06, 450 eV in DD-r²SCAN and 450 eV in r²SCAN. DD-r²SCAN is a dielectric-dependent global hybrid on r²SCAN, whose 8.5% of exact exchange is the inverse of r²SCAN's optical permittivity. G₀W₀ gives only the slope of the host's gap, on r²SCAN's orbitals and lattice and among 6×6×6 k-points, and warned that its gap or screening isn't converged. Each relaxed cell was searched for lower electronic states, with an open shell's net spin held. A strained one starts from the unstrained structure and magnetic order, so another form may come lower under strain. Dipoles come from the stress less the perfect supercell's, averaged over the defect's own symmetry. Charged formation energies have Kumagai and Oba's correction, with r²SCAN's static permittivity and its slope in the strain. Their dipoles take the band edge's own slope, in place of the program's estimated offset.", "known_error": "Against measurements, and as a share of their mean size, HSE06 missed the volumes of 12 dopants in Si, Ge, GaAs and diamond by 20% on average, the pressure shifts of 16 levels in Si, Ge, GaAs and InP by 19%, and the traceless dipoles of 6 defects in Si and diamond by 26%, with every clear sign right. Most of those levels' shifts are largely the band's own. No other host was checked, and so no oxide or nitride.", "definitions": "Strain and stress are positive in tension. The conventional cell's a lies along x and its b in the plane of x and y, and tensors are listed as xx, yy, zz, yz, xz and xy. The elastic dipole is minus the formation energy's slope in the strain, with the atoms' chemical potentials fixed. The relaxation volume is that energy's slope in the pressure, where 1 Å³ is 6.24 meV/GPa. It's the crystal's change of volume at a fixed number of sites. An atom's listed neighbours are only its nearest, and may leave out bonds that are over about a tenth longer. A charged defect's values depend on where its electrons go, and have the Fermi level tied to the valence band's top unless they name the conduction band. Where a strain splits either edge, dipoles and slopes take its mean, while the series takes the highest valence state and the lowest conduction one. Under biaxial strain the crystal is a film on the named plane with a free face, and under uniaxial stress a bar along the named direction with free sides, both by linear elasticity. Slopes are for the printed orientation under each equivalent plane or direction. The series takes at each sign the one that lowers the energy most, as if the defect could turn. Each charge is oriented and turned by itself, so the difference of two charges' printed slopes needn't be a level's.", "notes": ["At the charge +1: Another spin lay close in the search, so the spin is uncertain.", "At the charge 0: Another spin lay close in the search, so the spin is uncertain."], "host_crystal": {"space_group": "Fd-3m", "a_b_c_Å": {"HSE06": [5.439, 5.439, 5.439], "DD-r²SCAN": [5.438, 5.438, 5.438], "r²SCAN": [5.444, 5.444, 5.444]}, "volume_per_atom_Å3": {"HSE06": 20.11, "DD-r²SCAN": 20.1, "r²SCAN": 20.17}, "bulk_modulus_GPa": {"HSE06": 98, "DD-r²SCAN": 99, "r²SCAN": 97}, "elastic_constants_in_HSE06_GPa": {"C11": 169, "C12": 63, "C44": 81}, "band_gap_eV": {"HSE06": 1.14, "DD-r²SCAN": 1.13, "r²SCAN": 0.77}, "gap_under_pressure_meV_per_GPa": {"HSE06": -17.8, "DD-r²SCAN": -17.0, "r²SCAN": -17.7, "G₀W₀": -15.4}, "dipole_to_add_per_unit_charge_for_the_conduction_band_in_HSE06_eV": [-1.7, -1.7, -1.7, 0.0, 0.0, 0.0]}, "states": [{"charge": 3, "net_spin_μB": 0, "structure_in_HSE06": {"point_group_within_0.04_Å": "-43m", "in_words": "One Y lies between the sites, with 4 Si at 2.60 Å and 6 Si at 2.85 Å.", "nearest_atoms_Å": ["Y 0.00 0.00 0.00", "Si -1.50 -1.50 -1.50", "Si 1.50 -1.50 1.50", "Si 1.50 1.50 -1.50", "Si -1.50 1.50 1.50", "Si -2.85 0.00 0.00", "Si 0.00 0.00 2.85", "Si 0.00 -2.85 0.00", "Si 0.00 0.00 -2.85", "Si 2.85 0.00 0.00", "Si 0.00 2.85 0.00"]}, "Bader_charges_and_volumes_in_HSE06": "Y +1.50 e and 13.8 Å³", "elastic_dipole_eV": {"HSE06": [17.0, 17.0, 17.0, 0.0, 0.0, 0.0], "DD-r²SCAN": [17.4, 17.4, 17.4, 0.0, 0.0, 0.0], "r²SCAN": [17.2, 17.2, 17.2, 0.0, 0.0, 0.0]}, "relaxation_volume_Å3": {"HSE06": 27.8, "DD-r²SCAN": 28.2, "r²SCAN": 28.5}, "relaxation_volume_with_the_Fermi_level_at_the_conduction_band_Å3": {"HSE06": 19.2, "DD-r²SCAN": 20.0, "r²SCAN": 20.0}, "slopes_of_the_formation_energy": {"meV_per_%_of_biaxial_strain": {"(0 0 1), (0 1 0), (1 0 0)": {"HSE06": -214, "DD-r²SCAN": -220, "r²SCAN": -218}}, "meV_per_%_of_strain_under_uniaxial_stress": {"[1 1 0], [1 -1 0], [1 0 -1], [0 1 1], [1 0 1], [0 1 -1]": {"HSE06": -100, "DD-r²SCAN": -103, "r²SCAN": -102}}}}, {"charge": 2, "net_spin_μB": 1, "structure_in_HSE06": {"point_group_within_0.04_Å": "3m", "in_words": "One Y lies between the sites, with 4 Si at 2.55 to 2.60 Å and 6 Si at 2.83 to 2.86 Å. The largest moments, in μB, are 0.21 on Y.", "nearest_atoms_Å": ["Y 0.00 0.00 0.00", "Si 1.47 1.47 -1.47", "Si -1.49 -1.49 -1.52", "Si 1.52 -1.50 1.50", "Si -1.49 1.52 1.49", "Si -0.02 -0.02 2.83", "Si -0.02 -2.83 0.02", "Si -2.83 -0.02 0.02", "Si 2.86 -0.03 0.03", "Si -0.03 -0.03 -2.86", "Si -0.03 2.86 0.03"]}, "Bader_charges_and_volumes_in_HSE06": "Y +1.39 e and 14.1 Å³", "elastic_dipole_eV": {"HSE06": [15.5, 15.5, 15.5, 0.2, 0.2, -0.2], "DD-r²SCAN": [16.0, 16.0, 16.0, 0.3, 0.3, -0.3], "r²SCAN": [15.8, 15.8, 15.8, 0.3, 0.3, -0.3]}, "relaxation_volume_Å3": {"HSE06": 25.4, "DD-r²SCAN": 26.0, "r²SCAN": 26.2}, "relaxation_volume_with_the_Fermi_level_at_the_conduction_band_Å3": {"HSE06": 19.7, "DD-r²SCAN": 20.5, "r²SCAN": 20.5}, "slopes_of_the_formation_energy": {"meV_per_%_of_biaxial_strain": {"(0 0 1), (0 1 0), (1 0 0)": {"HSE06": -195, "DD-r²SCAN": -203, "r²SCAN": -200}}, "meV_per_%_of_strain_under_uniaxial_stress": {"[1 1 0], [1 0 -1], [0 1 -1]": {"HSE06": -89, "DD-r²SCAN": -92, "r²SCAN": -91}, "[1 -1 0], [0 1 1], [1 0 1]": {"HSE06": -94, "DD-r²SCAN": -98, "r²SCAN": -97}}}}, {"charge": 1, "net_spin_μB": 2, "structure_in_HSE06": {"point_group_within_0.04_Å": "3m", "in_words": "One Y lies between the sites, with 4 Si at 2.56 to 2.62 Å and 6 Si at 2.82 to 2.86 Å. The largest moments, in μB, are 0.38 on Y, 0.10 on Si, 0.10 on Si and 0.10 on Si.", "nearest_atoms_Å": ["Y 0.00 0.00 0.00", "Si -1.49 -1.45 -1.49", "Si 1.46 1.49 -1.49", "Si -1.49 1.49 1.46", "Si 1.51 -1.51 1.51", "Si 0.03 -0.03 2.82", "Si 0.03 -2.81 0.03", "Si 2.82 -0.03 0.03", "Si 0.01 -0.01 -2.86", "Si 0.01 2.86 0.01", "Si -2.86 -0.01 0.01"]}, "Bader_charges_and_volumes_in_HSE06": "Y +1.30 e and 14.3 Å³", "elastic_dipole_eV": {"HSE06": [14.0, 14.0, 14.0, -0.8, 0.8, -0.8], "DD-r²SCAN": [14.6, 14.6, 14.6, -0.9, 0.9, -0.9], "r²SCAN": [14.3, 14.3, 14.3, -0.8, 0.8, -0.8]}, "relaxation_volume_Å3": {"HSE06": 22.9, "DD-r²SCAN": 23.6, "r²SCAN": 23.7}, "relaxation_volume_with_the_Fermi_level_at_the_conduction_band_Å3": {"HSE06": 20.0, "DD-r²SCAN": 20.9, "r²SCAN": 20.9}, "slopes_of_the_formation_energy": {"meV_per_%_of_biaxial_strain": {"(0 0 1), (0 1 0), (1 0 0)": {"HSE06": -176, "DD-r²SCAN": -185, "r²SCAN": -182}}, "meV_per_%_of_strain_under_uniaxial_stress": {"[1 1 0], [1 0 -1], [0 1 1]": {"HSE06": -74, "DD-r²SCAN": -77, "r²SCAN": -76}, "[1 -1 0], [1 0 1], [0 1 -1]": {"HSE06": -91, "DD-r²SCAN": -96, "r²SCAN": -94}}}}, {"charge": 0, "net_spin_μB": 3, "structure_in_HSE06": {"point_group_within_0.04_Å": "-43m", "in_words": "One Y lies between the sites, with 4 Si at 2.56 Å and 6 Si at 2.83 Å. The largest moments, in μB, are 0.50 on Y, 0.12 on Si, 0.12 on Si and 0.12 on Si.", "nearest_atoms_Å": ["Y 0.00 0.00 0.00", "Si 1.48 -1.48 1.48", "Si -1.48 1.48 1.48", "Si -1.48 -1.48 -1.48", "Si 1.48 1.48 -1.48", "Si 0.00 -2.83 0.00", "Si 2.83 0.00 0.00", "Si -2.83 0.00 0.00", "Si 0.00 2.83 0.00", "Si 0.00 0.00 2.83", "Si 0.00 0.00 -2.83"]}, "Bader_charges_and_volumes_in_HSE06": "Y +1.24 e and 14.5 Å³", "elastic_dipole_eV": {"HSE06": [12.3, 12.3, 12.3, 0.0, 0.0, 0.0], "DD-r²SCAN": [12.9, 12.9, 12.9, 0.0, 0.0, 0.0], "r²SCAN": [12.7, 12.7, 12.7, 0.0, 0.0, 0.0]}, "relaxation_volume_Å3": {"HSE06": 20.1, "DD-r²SCAN": 21.0, "r²SCAN": 21.0}, "slopes_of_the_formation_energy": {"meV_per_%_of_biaxial_strain": {"(0 0 1), (0 1 0), (1 0 0)": {"HSE06": -155, "DD-r²SCAN": -164, "r²SCAN": -161}}, "meV_per_%_of_strain_under_uniaxial_stress": {"[1 1 0], [1 -1 0], [1 0 -1], [0 1 1], [1 0 1], [0 1 -1]": {"HSE06": -72, "DD-r²SCAN": -77, "r²SCAN": -75}}}}], "levels": [{"transition": "(+3/+2)", "above_the_valence_band_eV": {"HSE06": 0.25, "DD-r²SCAN": 0.2, "r²SCAN": 0.0}, "growth_of_its_distance_from_the_valence_band_meV_per_GPa": {"HSE06": -15, "DD-r²SCAN": -14, "r²SCAN": -14}, "growth_of_its_distance_from_the_conduction_band_meV_per_GPa": {"HSE06": -3, "DD-r²SCAN": -3, "r²SCAN": -3}}, {"transition": "(+2/+1)", "above_the_valence_band_eV": {"HSE06": 0.61, "DD-r²SCAN": 0.54, "r²SCAN": 0.33}, "growth_of_its_distance_from_the_valence_band_meV_per_GPa": {"HSE06": -16, "DD-r²SCAN": -15, "r²SCAN": -15}, "growth_of_its_distance_from_the_conduction_band_meV_per_GPa": {"HSE06": -2, "DD-r²SCAN": -2, "r²SCAN": -2}}, {"transition": "(+1/0)", "above_the_valence_band_eV": {"HSE06": 0.93, "DD-r²SCAN": 0.87, "r²SCAN": 0.63}, "growth_of_its_distance_from_the_valence_band_meV_per_GPa": {"HSE06": -17, "DD-r²SCAN": -17, "r²SCAN": -17}, "growth_of_its_distance_from_the_conduction_band_meV_per_GPa": {"HSE06": -1, "DD-r²SCAN": 0, "r²SCAN": -1}}], "agreement_of_the_methods": "Each of the defect's volumes and slopes has 3 methods. Of the 20 that aren't close to zero, they agree on every sign, and their range is a median 4% of the largest size. They agree on the order of the charges' volumes.", "series_in_HSE06": {"hydrostatic_pressure": {"volume_change_%": [-1.5, 0.0, 1.5], "pressure_GPa": [1.52, 0.0, -1.42], "band_gap_eV": [1.109, 1.136, 1.162], "charge_+3": {"change_in_formation_energy_meV": [259, 0, -249], "the_same_at_the_conduction_band_meV": [178, 0, -171], "mean_distance_from_Y_to_its_10_nearest_Si_Å": [2.737, 2.75, 2.764]}, "charge_+2": {"change_in_formation_energy_meV": [237, 0, -229], "the_same_at_the_conduction_band_meV": [183, 0, -177], "mean_distance_from_Y_to_its_7_nearest_Si_Å": [2.678, 2.69, 2.702]}, "charge_+1": {"change_in_formation_energy_meV": [214, 0, -206], "the_same_at_the_conduction_band_meV": [187, 0, -180], "mean_distance_from_Y_to_its_10_nearest_Si_Å": [2.721, 2.734, 2.747]}, "charge_0": {"change_in_formation_energy_meV": [188, 0, -182], "mean_distance_from_Y_to_its_10_nearest_Si_Å": [2.714, 2.727, 2.74]}, "(+3/+2)_above_the_valence_band_eV": [0.233, 0.255, 0.276], "(+2/+1)_above_the_valence_band_eV": [0.585, 0.608, 0.63], "(+1/0)_above_the_valence_band_eV": [0.905, 0.931, 0.955]}, "biaxial_strain_on_(0 0 1)_unless_another_is_named": {"strain_%": [-2.0, -1.0, 0.0, 1.0, 2.0], "stress_GPa": [-3.92, -1.9, 0.0, 1.8, 3.49], "volume_change_per_unit_strain": 1.26, "band_gap_eV": [0.89, 1.015, 1.136, 0.965, 0.799], "rise_of_the_valence_top_beyond_its_mean_slope_meV": [97, 46, 0, 86, 169], "what_spin–orbit_coupling_would_add_to_that_rise_meV": [0, 0, 0, -14, -16], "charge_+3": {"change_in_formation_energy_meV": [720, 352, 0, 46, 88], "the_same_at_the_conduction_band_meV": [-18, -11, 0, -467, -923], "mean_distance_from_Y_to_its_10_nearest_Si_Å": [2.729, 2.739, 2.75, 2.762, 2.773]}, "charge_+2": {"change_in_formation_energy_meV": [547, 272, 0, -38, -106], "the_same_at_the_conduction_band_meV": [55, 29, 0, -380, -780], "mean_distance_from_Y_to_its_7_nearest_Si_Å": [2.675, 2.684, 2.69, 2.703, 2.718]}, "charge_+1": {"change_in_formation_energy_meV": [382, 203, 0, -106, -217], "the_same_at_the_conduction_band_meV": [136, 82, 0, -277, -554], "mean_distance_from_Y_to_its_10_nearest_Si_Å": [2.713, 2.723, 2.734, 2.745, 2.757]}, "charge_0": {"change_in_formation_energy_meV": [320, 158, 0, -152, -299], "mean_distance_from_Y_to_its_10_nearest_Si_Å": [2.706, 2.716, 2.727, 2.738, 2.749]}, "(+3/+2)_above_the_valence_band_eV": [0.082, 0.175, 0.255, 0.171, 0.061], "(+2/+1)_above_the_valence_band_eV": [0.443, 0.54, 0.608, 0.541, 0.497], "(+1/0)_above_the_valence_band_eV": [0.869, 0.885, 0.931, 0.884, 0.848], "notes": ["At +2%, (+1/0) lies in the conduction band, so the charge 0 isn't stable in the gap there, though the supercell holds it."]}, "uniaxial_stress_along_[1 1 0]_unless_another_is_named": {"strain_%": [-1.0, 0.0, 1.0], "stress_GPa": [-1.76, 0.0, 1.7], "volume_change_per_unit_strain": 0.59, "band_gap_eV": [1.027, 1.136, 1.048], "rise_of_the_valence_top_beyond_its_mean_slope_meV": [74, 0, 40], "what_spin–orbit_coupling_would_add_to_that_rise_meV": [-13, 0, -5], "charge_+3": {"change_in_formation_energy_meV": [320, 0, 18], "the_same_at_the_conduction_band_meV": [-7, 0, -246], "mean_distance_from_Y_to_its_10_nearest_Si_Å": [2.745, 2.75, 2.756]}, "charge_+2": {"direction": ["[1 1 0]", null, "[1 -1 0]"], "change_in_formation_energy_meV": [231, 0, -21], "the_same_at_the_conduction_band_meV": [13, 0, -197], "mean_distance_from_Y_to_its_7_nearest_Si_Å": [2.686, 2.69, 2.696]}, "charge_+1": {"direction": ["[1 1 0]", null, "[1 -1 0]"], "change_in_formation_energy_meV": [142, 0, -65], "the_same_at_the_conduction_band_meV": [33, 0, -153], "mean_distance_from_Y_to_its_10_nearest_Si_Å": [2.73, 2.734, 2.741]}, "charge_0": {"change_in_formation_energy_meV": [64, 0, -81], "mean_distance_from_Y_to_its_10_nearest_Si_Å": [2.722, 2.727, 2.732]}, "(+3/+2)_above_the_valence_band_eV": [0.165, 0.255, 0.215], "(+2/+1)_above_the_valence_band_eV": [0.52, 0.608, 0.564], "(+1/0)_above_the_valence_band_eV": [0.852, 0.931, 0.915]}}, "run_times": ["HSE06 relaxation and search for lower states of the perfect supercell, in the DFT code (256 atoms): 30 s on one H200.", "HSE06 relaxation and search for lower states, in the DFT code, 3 runs (257 atoms): 35 to 47 s each on one H200.", "HSE06 relaxations and searches for lower states under strain of the perfect supercell, in the DFT code, 2 runs (256 atoms): 59 to 105 s each on one H100.", "HSE06 relaxations and searches for lower states under strain of the perfect supercell, in the DFT code, 2 runs (256 atoms): 61 to 65 s each on one H200.", "HSE06 relaxations and searches for lower states under strain, in the DFT code (257 atoms): 257 s on one H100.", "HSE06 relaxation and search for lower states, in the DFT code (257 atoms): 50 s on one H100.", "HSE06 relaxations and searches for lower states under strain, in the DFT code, 3 runs (257 atoms): 262 to 360 s each on one H200.", "r²SCAN relaxation and search for lower states of the perfect supercell, in the DFT code (256 atoms): 158 s on 16 vCPUs (AMD EPYC).", "r²SCAN relaxation, in the DFT code, 4 runs (257 atoms): 205 to 365 s each on 8 vCPUs (AMD EPYC).", "HSE06 relaxation, in the DFT code, 4 runs (257 atoms): 13 to 31 s each on one H200.", "DD-r²SCAN relaxation and search for lower states of the perfect supercell, in the DFT code (256 atoms): 47 s on one H200.", "DD-r²SCAN relaxation and search for lower states, in the DFT code, 3 runs (257 atoms): 49 to 71 s each on one H200.", "DD-r²SCAN relaxation and search for lower states, in the DFT code (257 atoms): 62 s on one H100.", "r²SCAN relaxation and search for lower states, in the DFT code, 4 runs (257 atoms): 190 to 349 s each on 16 vCPUs (AMD EPYC)."]}